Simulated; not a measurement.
{"series": "Adsorption of HBr on H-ended Si", "what_changes": "the face", "about": "These values are gathered from the members' own records, and the series may have further members that aren't given here. A pair of members is compared in the methods that have both. The methods disagree on it if two put it in opposite orders, each by more than any stated margin, and it's otherwise too close to tell if one is within that margin. Signs are counted likewise. A percentage is null where the mean size is within the margin. Agreement between methods doesn't show that they're right.", "quantities": [{"quantity": "adsorption energy, in eV", "methods_and_checks": ["Plane-wave PAW DFT, with one adsorbate in a periodic slab's cell. A learned potential proposed the poses, r²SCAN+rVV10 relaxed the best, and the other functionals took its lowest structure, which they relaxed again on metals and left as it was elsewhere, so another form may be lower in them. Each value is for the lowest structure found in which the adsorbate stays whole, counted from the clean slab and the free adsorbate, and is negative for binding. A member that reacted in every start, or in effect in its lowest structure, is missing. Reactions weren't searched for and no barrier was calculated, so a member with no remark on a lower product may be only metastable too. Members can also differ in their cell, as each one's coverage shows, and unlike surfaces in their slab's thickness and in how fully they're ended."], "members": [{"member": "Si(100)-(2×1), with one H on each dimer atom", "note": "0.8 per nm²; no bond to the surface; its class is unchecked against measurements", "r²SCAN+rVV10": -0.17, "rev-vdW-DF2": -0.17, "RPBE-D3": -0.17, "HSE06-D3": -0.26, "ωB97M-V": -0.19}, {"member": "Si(110), with one H on each top Si atom", "note": "0.8 per nm²; no bond to the surface; its class is unchecked against measurements", "r²SCAN+rVV10": -0.15, "rev-vdW-DF2": -0.15, "RPBE-D3": -0.16, "HSE06-D3": -0.2, "ωB97M-V": -0.15}, {"member": "Si(111), with one H on each top Si atom", "note": "0.9 per nm²; no bond to the surface; its class is unchecked against measurements", "r²SCAN+rVV10": -0.13, "rev-vdW-DF2": -0.14, "RPBE-D3": -0.15, "HSE06-D3": -0.2, "ωB97M-V": -0.13}], "agreement": {"margin": 0.05, "all methods": {"on_each_member's_sign": {"agree": 3, "disagree": 0}, "on_each_pair's_order": {"agree": 0, "disagree": 0, "too_close_to_tell": 3}}, "rev-vdW-DF2 against r²SCAN+rVV10": {"on_each_member's_sign": {"agree": 3, "disagree": 0}, "on_each_pair's_order": {"agree": 0, "disagree": 0, "too_close_to_tell": 3}, "mean_difference": -0.00333, "mean_absolute_difference_as_percent_of_the_mean_size": 2.2, "mean_absolute_difference_in_changes_between_members_as_percent_of_their_mean_size": null}, "RPBE-D3 against r²SCAN+rVV10": {"on_each_member's_sign": {"agree": 3, "disagree": 0}, "on_each_pair's_order": {"agree": 0, "disagree": 0, "too_close_to_tell": 3}, "mean_difference": -0.01, "mean_absolute_difference_as_percent_of_the_mean_size": 6.7, "mean_absolute_difference_in_changes_between_members_as_percent_of_their_mean_size": null}, "HSE06-D3 against r²SCAN+rVV10": {"on_each_member's_sign": {"agree": 3, "disagree": 0}, "on_each_pair's_order": {"agree": 0, "disagree": 0, "too_close_to_tell": 3}, "mean_difference": -0.07, "mean_absolute_difference_as_percent_of_the_mean_size": 46.7, "mean_absolute_difference_in_changes_between_members_as_percent_of_their_mean_size": null}, "ωB97M-V against r²SCAN+rVV10": {"on_each_member's_sign": {"agree": 3, "disagree": 0}, "on_each_pair's_order": {"agree": 0, "disagree": 0, "too_close_to_tell": 3}, "mean_difference": -0.00667, "mean_absolute_difference_as_percent_of_the_mean_size": 4.4, "mean_absolute_difference_in_changes_between_members_as_percent_of_their_mean_size": null}}}]}